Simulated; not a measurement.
{"material": "Pnma SrNbO₃(101) on F-43m BN(100)", "family": "metals on semiconductors and insulators", "design": {"substrate": "BN F-43m", "film": "SrNbO3", "fit": 1}, "method": "One abrupt interface between two stoichiometric slabs in vacuum, at 0 K, with the film strained to the substrate. Indices are on the axes of each space group's standard setting. Each crystal was relaxed beforehand in r²SCAN+rVV10 in VASP. The learned potential PET-MAD ranked its faces and endings, and with D3 chose the arrangement, and but for magnetic metals and some other magnets set the film's thinning and inner displacements and each slab's far face, which DFT holds as they are. r²SCAN+rVV10 in our DFT code (PAW, 480 eV, dipole correction) relaxed up to 6 Å on each side of the interface, and the same atoms of each slab alone, for up to three pairs of endings. The values are those of the pair whose joined cell has the lowest energy in that DFT, once their unlike far faces are allowed for. The joined cells have the same atoms, and what one far face costs more than another is taken from single points of the same method, on slabs as wide as one repeat of the ending, which have those far faces, as the potential relaxed them, under the same top. A pair whose interface has other shares of the elements can't be compared in that way. It is placed by its work of separation less the cost of its two cuts, which is the potential's with the bare slabs' gain in DFT taken off, against a pair that differs from it in nothing else, and where two do, against the one that puts it further forward. Band edges are those of the unstrained bulk crystals in HSE06, plus any spin–orbit shift, lined up by the atoms' potentials in each slab's middle, and followed to the interface along any field there.", "check_against_measurements": {"summary": "The barriers were compared with published measurements on 249 pairs, whatever face was measured and with a pair's two barriers related by its measured gap, and were 0.45 eV off for electrons and 0.53 for holes (root mean square), with the largest misses on wide gaps. Their differences between two substrates under one metal beat predicting none, though for electrons only narrowly without the gaps of over 5 eV, but those between two metals on one substrate didn't: they were 0.44 eV off against 0.38, though 70% of those measured at 0.2 eV or more had the right sign. The works were compared with those of 62 pairs, mostly from liquid drops on ceramics or glass and then raised by 28% (the median by which the solid metals' calculated surface energies exceed their liquids' measured surface tensions), and were 0.76 J/m² too high on average, most of all on nitrides, SiC and diamond, and their differences were worse than predicting none (1.04 against 0.54 J/m²). The dipole is unchecked. Where two metals' barriers were calculated to differ by 0.65 eV or more, the measured difference was typically a third of that, so a ranking of metals is the calculation's, and may not hold in real contacts. The 25 electron barriers that were calculated at 0.6 eV or less, with 1.5 eV or more for holes, were 0.5 eV too low on average. About a fifth of the library was added after this comparison: most of its magnets, ordered alloys and semimetals, every crystal of over 24 atoms, and those with Pr, Nd or a noble gas. Eleven electron barriers with those metals, seven of them Cr's, were then 0.77 eV off, or 0.43 without Cr on BN, which was 2.2 eV too low. Three more were stopped unfinished.", "properties": {"electron barrier": {"bar": "missed, with an error in a change of substrate of 0.63 eV, against a bar of 0.40 and 1.31 for predicting no change", "least_change_taken_as_resolved": "0.65 eV"}, "hole barrier": {"bar": "missed, with an error in a change of substrate of 0.80 eV, against a bar of 0.40 and 1.71 for predicting no change", "least_change_taken_as_resolved": "0.8 eV"}}, "failed": {"a barrier's change between two metals on one substrate": "an error of 0.44 eV, against a bar of 0.40 and 0.38 for predicting no change", "work of separation": "an error in a change of 1.04 J/m², against a bar of 0.45 and 0.54 for predicting no change"}}, "known_limit": "Against measurements of liquid metals on crystals with a gap, this method's works of separation did worse than predicting no change. They are those of ideal, clean faces, and can be many times the measured ones, above all on diamond, SiC and nitrides. Our DFT code often warns that a k-mesh, which is shifted off Γ, lacks the crystal's symmetry. For 107 bulk crystals with that warning, the HSE06 gaps were within 0.1 eV of VASP's. Its effect on the slabs is untested.", "warnings": ["SrNbO₃ is taken to have no magnetic order, and so has no spin here, whether or not r²SCAN would give it a moment.", "Nothing tests how far the two crystals would react in time, or whether this interface could be grown. Other faces, endings or oxygen contents can give very different values."], "caution": "Some of these results are doubtful; see the notes after them.", "substrate": {"formula": "BN", "space_group": "F-43m", "lattice_lengths_A": [3.611, 3.611, 3.611], "face": "(100)", "cells_in_the_ending": 2, "outer_planes_before_relaxing": "B, N₂ at 0.9 Å, B₂ at 1.8 Å, N₂ at 2.7 Å", "on_the_relaxed_bare_face": "each element's outermost atom lies at a depth of 0.0 Å for B and 0.4 Å for N", "hse06_gap_eV": 5.79, "r2scan_rvv10_gap_without_spin_orbit_coupling_eV": 4.96, "spin_orbit_coupling_included": false, "bare_ionisation_energy_eV": null, "bare_electron_affinity_eV": null}, "film": {"formula": "SrNbO3", "space_group": "Pnma", "lattice_lengths_A": [5.676, 8.051, 5.684], "face": "(101)", "cells_in_the_ending": 1, "outer_planes_before_relaxing": "Nb₄O₄, O₄ at 0.4 Å, Sr₄O₄ at 2.2 Å", "on_the_relaxed_bare_face": "each element's outermost atom lies at a depth of 0.0 Å for O, 0.1 Å for Nb and 1.9 Å for Sr", "note": "The lattice lengths are the unstrained crystal's, and the bare levels the strained film's.", "bare_work_function_eV": 2.13}, "fit": "1 cell of SrNbO₃(101) on 10 of BN(100), with [010] along [02-1], in 65.2 Å² and 220 atoms; the film is strained by +0.5% and +0.3% in the plane and −0.1% along its normal", "values": {"electron_barrier_eV": 3.85, "hole_barrier_eV": 1.94, "work_of_separation_J_per_m2": null, "shortest_distance_across_A": 1.39, "interface_dipole_eV": null}, "standard_errors": {}, "definitions": {"electron_barrier_eV": "The substrate's conduction edge less the Fermi level.", "hole_barrier_eV": "The Fermi level less the substrate's valence edge.", "work_of_separation_J_per_m2": "The energy to part the interface into two relaxed slabs, with the film still strained.", "shortest_distance_across_A": "The shortest distance between an atom of the substrate and one of the film.", "interface_dipole_eV": "How far joining raises the film's levels against the substrate's, from where a common vacuum level puts them."}, "search": ["BN(100) is made neutral by a partly filled outer plane, and ends, before relaxing and in 2 cells of its face, in B, N₂ at 0.9 Å, B₂ at 1.8 Å, N₂ at 2.7 Å", "SrNbO₃ ends, before relaxing and in one cell of its face, in Nb₄O₄, O₄ at 0.4 Å, Sr₄O₄ at 2.2 Å"], "other_endings": null, "bonding": "shortest distance across 1.39 Å (O–B, the film's atom first); contacts within 1.17 times their covalent radii and 0.7 Å of both atoms' shortest: O–B 3.1 per nm² at 1.39–1.41 Å, Nb–B 7.7 per nm² at 2.11–2.82 Å, Nb–N 9.2 per nm² at 2.18–2.38 Å", "structure": {"cell_A": [[-2.553, 7.659, 0.0], [-7.659, -2.553, 0.0], [0.0, 0.0, 38.4]], "symbols": "B N N B B N N B B N N B B N N B B N N B B N N B B N N B B N N B B N N B B N N B B N N B B N N B B N N B B N N B B N N B B N N B B N N B B N N B B N N B B N N B B N N B B N N B B N N B B N N B B N N B B N N B B N N B B N N B B N N B B N N B B N N B B N N B B N N B B N N B B N N B B N N B B N N B B N N B B N N B B N N B Sr Sr O O O O Sr Sr O O O O Nb Nb Nb Nb O O O O Sr Sr O O O O Sr Sr O O O O Nb Nb Nb Nb O O O O Sr Sr O O O O Sr Sr O O O O Nb Nb Nb Nb O O O O", "substrate_atoms": 160, "positions_from_the_learned_potential_A": [[-5.11, 0.0, 6.58], [-5.11, 3.84, 6.96], [-5.11, 1.27, 6.96], [-6.38, 3.83, 7.87], [-6.38, 1.28, 7.87], [-6.37, 2.55, 8.77], [-3.84, 2.55, 8.77], [-5.11, 0.0, 9.68], [-5.11, 2.55, 9.68], [-5.11, 3.83, 10.57], [-5.11, 1.28, 10.57], [-6.38, 3.83, 11.47], [-6.38, 1.28, 11.47], [-6.38, 2.55, 12.38], [-3.83, 2.55, 12.38], [-5.11, 0.0, 13.28], [-5.11, 2.55, 13.28], [-5.11, 3.83, 14.18], [-5.11, 1.28, 14.18], [-3.83, 1.28, 15.08], [-6.38, 1.28, 15.08], [-6.38, 2.55, 15.99], [-3.83, 2.55, 15.99], [-5.11, -0.0, 16.88], [-5.11, 2.55, 16.87], [-5.1, 3.82, 17.75], [-5.11, 1.28, 17.78], [-3.84, 1.28, 18.69], [-6.35, 1.26, 18.7], [-6.35, 2.52, 19.6], [-3.87, 2.59, 19.63], [-5.12, 2.67, 20.29], [-7.66, 2.55, 6.58], [-5.11, -1.27, 6.96], [-7.66, 3.82, 6.96], [-6.38, -1.28, 7.87], [-8.93, 3.83, 7.87], [-8.92, 5.11, 8.77], [-6.4, 5.11, 8.77], [-7.66, 2.55, 9.68], [-7.66, 5.11, 9.68], [-5.11, -1.28, 10.57], [-7.66, 3.83, 10.57], [-6.38, -1.28, 11.47], [-8.94, 3.83, 11.47], [-8.94, 5.11, 12.38], [-6.38, 5.11, 12.38], [-7.66, 2.55, 13.28], [-7.66, 5.11, 13.28], [-5.11, -1.28, 14.18], [-7.66, 3.83, 14.18], [-6.38, 3.83, 15.08], [-8.94, 3.83, 15.08], [-8.94, 5.11, 15.99], [-6.38, 5.11, 15.99], [-7.66, 2.56, 16.89], [-7.67, 5.1, 16.88], [-5.13, -1.27, 17.75], [-7.66, 3.82, 17.78], [-6.36, 3.85, 18.66], [-8.93, 3.85, 18.74], [-8.84, 5.16, 19.61], [-6.36, 5.09, 19.5], [-7.55, 4.9, 20.23], [-0.0, 0.0, 6.58], [-7.66, 1.29, 6.96], [-7.66, -1.28, 6.96], [-1.28, 3.83, 7.87], [-1.28, 1.28, 7.87], [-1.26, 2.55, 8.77], [-6.4, -0.0, 8.77], [-10.21, 5.11, 9.68], [-7.66, 0.0, 9.68], [-7.66, 1.28, 10.57], [-7.66, -1.28, 10.57], [-1.28, 3.83, 11.47], [-1.28, 1.28, 11.47], [-1.28, 2.55, 12.38], [-6.38, 0.0, 12.38], [-7.66, -2.55, 13.28], [-7.66, 0.0, 13.28], [-7.66, 1.28, 14.18], [-7.66, -1.28, 14.18], [-6.38, -1.28, 15.08], [-1.28, 1.28, 15.08], [-1.28, 2.55, 15.99], [-6.38, 0.0, 15.99], [-7.66, -2.55, 16.89], [-7.66, -0.01, 16.89], [-7.65, 1.28, 17.79], [-7.67, -1.29, 17.8], [-6.39, -1.29, 18.71], [-1.29, 1.3, 18.74], [-1.28, 2.58, 19.59], [-6.45, -0.07, 19.64], [-7.72, 0.34, 20.2], [-2.56, 2.55, 6.58], [-2.55, 6.39, 6.96], [-2.55, 3.82, 6.96], [-3.83, 6.38, 7.87], [-3.83, 3.83, 7.87], [-3.82, 5.11, 8.77], [-8.95, 2.55, 8.77], [-2.55, 2.55, 9.68], [-2.55, 5.11, 9.68], [-2.55, 6.38, 10.57], [-2.55, 3.83, 10.57], [-3.83, 6.38, 11.47], [-3.83, 3.83, 11.47], [-3.83, 5.11, 12.38], [-8.94, 2.55, 12.38], [-2.55, 2.55, 13.28], [-2.55, 5.11, 13.28], [-2.55, 6.38, 14.18], [-2.55, 3.83, 14.18], [-1.28, 3.83, 15.08], [-3.83, 3.83, 15.08], [-3.83, 5.11, 15.99], [-8.94, 2.55, 15.99], [-2.55, 2.55, 16.88], [-2.55, 5.11, 16.89], [-2.54, 6.41, 17.8], [-2.54, 3.82, 17.77], [-1.28, 3.83, 18.69], [-3.84, 3.84, 18.65], [-3.76, 5.1, 19.47], [-8.92, 2.59, 19.66], [-2.57, 4.9, 20.16], [-5.11, 5.11, 6.58], [-2.55, 1.29, 6.96], [-5.11, 6.38, 6.96], [-3.83, 1.28, 7.87], [-3.83, -1.28, 7.87], [-3.82, -0.0, 8.77], [-1.29, -0.0, 8.77], [-5.11, 5.11, 9.68], [-2.55, 0.0, 9.68], [-2.55, 1.28, 10.57], [-5.11, 6.38, 10.57], [-3.83, 1.28, 11.47], [-3.83, -1.28, 11.47], [-3.83, 0.0, 12.38], [-1.28, 0.0, 12.38], [-5.11, 5.11, 13.28], [-2.55, 0.0, 13.28], [-2.55, 1.28, 14.18], [-5.11, 6.38, 14.18], [-3.83, 6.38, 15.08], [-3.83, -1.28, 15.08], [-3.83, 0.0, 15.99], [-1.28, 0.0, 15.99], [-5.1, 5.11, 16.87], [-2.55, 0.01, 16.89], [-2.55, 1.3, 17.79], [-5.1, 6.38, 17.76], [-3.83, 6.38, 18.69], [-6.41, 6.35, 18.65], [-3.88, -0.01, 19.47], [-1.36, -0.0, 19.61], [-2.69, -0.08, 20.1], [-4.55, 1.1, 31.71], [-1.02, 2.27, 31.69], [-2.29, 0.04, 31.82], [-5.52, -1.69, 31.81], [-6.98, 2.73, 31.81], [-3.37, 3.29, 31.82], [-9.36, 3.74, 31.61], [-5.79, 4.94, 31.65], [-7.75, -2.0, 30.04], [-8.97, 1.66, 30.04], [-3.82, 5.6, 30.06], [-6.35, 0.5, 30.02], [-7.08, 2.37, 29.85], [-3.26, 3.67, 29.86], [-1.98, -0.19, 29.86], [-5.81, -1.44, 29.85], [-7.84, 4.25, 29.6], [-2.67, 1.72, 29.61], [-3.86, -0.91, 29.64], [-5.2, 3.11, 29.64], [-8.41, -0.19, 27.82], [-4.6, 1.08, 27.84], [-6.05, -1.34, 27.84], [-1.75, -0.29, 27.84], [-3.14, 3.88, 27.85], [-7.21, 2.14, 27.84], [-5.76, 4.95, 27.76], [-9.59, 3.67, 27.72], [-3.92, -0.74, 26.07], [-5.16, 2.95, 26.07], [-7.69, 4.31, 26.09], [-2.57, 1.77, 26.03], [-3.28, 3.66, 25.78], [-7.08, 2.39, 25.77], [-5.8, -1.45, 25.81], [-1.98, -0.19, 25.86], [-3.95, 5.54, 25.78], [-6.47, 0.47, 25.68], [-7.7, -2.14, 25.79], [-9.03, 1.79, 25.69], [-4.46, 1.08, 23.75], [-8.33, -0.2, 23.85], [-2.09, -0.11, 23.97], [-5.66, -1.62, 23.91], [-7.06, 2.71, 23.86], [-3.48, 3.46, 23.85], [-9.52, 3.71, 23.77], [-5.84, 4.86, 23.45], [-7.58, -1.95, 22.21], [-9.04, 1.68, 22.36], [-3.77, 5.59, 22.21], [-6.41, 0.62, 22.33], [-7.38, 2.2, 21.49], [-3.11, 3.43, 21.67], [-1.72, -0.24, 21.94], [-5.83, -1.14, 21.65], [-7.64, 4.35, 21.54], [-2.49, 1.65, 22.07], [-4.01, -0.82, 22.15], [-5.18, 2.97, 21.65]], "relaxed_positions_A": [[-5.11, 0.0, 6.58], [-5.11, 3.84, 6.96], [-5.11, 1.27, 6.96], [-6.38, 3.83, 7.87], [-6.38, 1.28, 7.87], [-6.37, 2.55, 8.77], [-3.84, 2.55, 8.77], [-5.11, 0.0, 9.68], [-5.11, 2.55, 9.68], [-5.11, 3.83, 10.57], [-5.11, 1.28, 10.57], [-6.38, 3.83, 11.47], [-6.38, 1.28, 11.47], [-6.38, 2.55, 12.38], [-3.83, 2.55, 12.38], [-5.11, 0.0, 13.28], [-5.11, 2.55, 13.28], [-5.11, 3.83, 14.18], [-5.11, 1.28, 14.18], [-3.83, 1.28, 15.08], [-6.38, 1.28, 15.08], [-6.38, 2.55, 15.99], [-3.83, 2.55, 15.99], [-5.11, -0.01, 16.88], [-5.1, 2.55, 16.88], [-5.1, 3.82, 17.76], [-5.11, 1.27, 17.79], [-3.84, 1.25, 18.71], [-6.36, 1.27, 18.69], [-6.35, 2.5, 19.61], [-3.87, 2.59, 19.64], [-5.12, 2.66, 20.3], [-7.66, 2.55, 6.58], [-5.11, -1.27, 6.96], [-7.66, 3.82, 6.96], [-6.38, -1.28, 7.87], [-8.93, 3.83, 7.87], [-8.92, 5.11, 8.77], [-6.4, 5.11, 8.77], [-7.66, 2.55, 9.68], [-7.66, 5.11, 9.68], [-5.11, -1.28, 10.57], [-7.66, 3.83, 10.57], [-6.38, -1.28, 11.47], [-8.94, 3.83, 11.47], [-8.94, 5.11, 12.38], [-6.38, 5.11, 12.38], [-7.66, 2.55, 13.28], [-7.66, 5.11, 13.28], [-5.11, -1.28, 14.18], [-7.66, 3.83, 14.18], [-6.38, 3.83, 15.08], [-8.94, 3.83, 15.08], [-8.94, 5.11, 15.99], [-6.38, 5.11, 15.99], [-7.66, 2.55, 16.89], [-7.67, 5.1, 16.88], [-5.13, -1.27, 17.76], [-7.66, 3.81, 17.79], [-6.35, 3.84, 18.66], [-8.92, 3.84, 18.74], [-8.81, 5.21, 19.67], [-6.35, 5.06, 19.51], [-7.52, 4.81, 20.22], [-0.0, 0.0, 6.58], [-7.66, 1.29, 6.96], [-7.66, -1.28, 6.96], [-1.28, 3.83, 7.87], [-1.28, 1.28, 7.87], [-1.26, 2.55, 8.77], [-6.4, -0.0, 8.77], [-10.21, 5.11, 9.68], [-7.66, 0.0, 9.68], [-7.66, 1.28, 10.57], [-7.66, -1.28, 10.57], [-1.28, 3.83, 11.47], [-1.28, 1.28, 11.47], [-1.28, 2.55, 12.38], [-6.38, 0.0, 12.38], [-7.66, -2.55, 13.28], [-7.66, 0.0, 13.28], [-7.66, 1.28, 14.18], [-7.66, -1.28, 14.18], [-6.38, -1.28, 15.08], [-1.28, 1.28, 15.08], [-1.28, 2.55, 15.99], [-6.38, 0.0, 15.99], [-7.66, -2.55, 16.9], [-7.66, -0.01, 16.9], [-7.66, 1.28, 17.8], [-7.68, -1.29, 17.81], [-6.4, -1.28, 18.7], [-1.3, 1.29, 18.76], [-1.31, 2.59, 19.62], [-6.49, -0.04, 19.64], [-7.75, 0.39, 20.19], [-2.56, 2.55, 6.58], [-2.55, 6.39, 6.96], [-2.55, 3.82, 6.96], [-3.83, 6.38, 7.87], [-3.83, 3.83, 7.87], [-3.82, 5.11, 8.77], [-8.95, 2.55, 8.77], [-2.55, 2.55, 9.68], [-2.55, 5.11, 9.68], [-2.55, 6.38, 10.57], [-2.55, 3.83, 10.57], [-3.83, 6.38, 11.47], [-3.83, 3.83, 11.47], [-3.83, 5.11, 12.38], [-8.94, 2.55, 12.38], [-2.55, 2.55, 13.28], [-2.55, 5.11, 13.28], [-2.55, 6.38, 14.18], [-2.55, 3.83, 14.18], [-1.28, 3.83, 15.08], [-3.83, 3.83, 15.08], [-3.83, 5.11, 15.99], [-8.94, 2.55, 15.99], [-2.55, 2.54, 16.89], [-2.55, 5.11, 16.89], [-2.53, 6.41, 17.81], [-2.55, 3.82, 17.77], [-1.3, 3.84, 18.69], [-3.84, 3.84, 18.67], [-3.76, 5.1, 19.51], [-8.91, 2.6, 19.67], [-2.56, 4.89, 20.16], [-5.11, 5.11, 6.58], [-2.55, 1.29, 6.96], [-5.11, 6.38, 6.96], [-3.83, 1.28, 7.87], [-3.83, -1.28, 7.87], [-3.82, -0.0, 8.77], [-1.29, -0.0, 8.77], [-5.11, 5.11, 9.68], [-2.55, 0.0, 9.68], [-2.55, 1.28, 10.57], [-5.11, 6.38, 10.57], [-3.83, 1.28, 11.47], [-3.83, -1.28, 11.47], [-3.83, 0.0, 12.38], [-1.28, 0.0, 12.38], [-5.11, 5.11, 13.28], [-2.55, 0.0, 13.28], [-2.55, 1.28, 14.18], [-5.11, 6.38, 14.18], [-3.83, 6.38, 15.08], [-3.83, -1.28, 15.08], [-3.83, 0.0, 15.99], [-1.28, 0.0, 15.99], [-5.1, 5.11, 16.88], [-2.55, -0.0, 16.9], [-2.56, 1.29, 17.81], [-5.1, 6.37, 17.77], [-3.83, 6.37, 18.7], [-6.41, 6.34, 18.66], [-3.9, -0.04, 19.54], [-1.36, 0.01, 19.66], [-2.67, -0.13, 20.14], [-4.51, 1.04, 31.76], [-0.98, 2.21, 31.74], [-2.25, -0.02, 31.88], [-5.48, -1.75, 31.86], [-6.94, 2.67, 31.86], [-3.33, 3.23, 31.88], [-9.32, 3.68, 31.67], [-5.74, 4.88, 31.71], [-7.71, -2.06, 30.09], [-8.93, 1.6, 30.09], [-3.78, 5.54, 30.12], [-6.31, 0.44, 30.07], [-7.04, 2.31, 29.91], [-3.22, 3.61, 29.91], [-1.94, -0.25, 29.91], [-5.77, -1.5, 29.91], [-7.8, 4.19, 29.65], [-2.63, 1.66, 29.66], [-3.82, -0.97, 29.69], [-5.16, 3.05, 29.69], [-8.37, -0.25, 27.88], [-4.55, 1.02, 27.89], [-6.01, -1.4, 27.9], [-1.7, -0.35, 27.9], [-3.09, 3.82, 27.9], [-7.17, 2.08, 27.9], [-5.72, 4.89, 27.82], [-9.55, 3.61, 27.78], [-3.86, -0.8, 26.18], [-5.12, 2.91, 26.17], [-7.65, 4.24, 26.22], [-2.53, 1.7, 26.06], [-3.25, 3.6, 25.81], [-7.03, 2.35, 25.81], [-5.74, -1.51, 25.85], [-1.94, -0.24, 25.9], [-3.9, 5.49, 25.82], [-6.4, 0.42, 25.71], [-7.67, -2.17, 25.84], [-8.98, 1.72, 25.73], [-4.45, 1.03, 23.75], [-8.3, -0.24, 23.92], [-2.02, -0.2, 23.99], [-5.56, -1.78, 24.04], [-6.99, 2.66, 23.94], [-3.45, 3.4, 23.9], [-9.51, 3.67, 23.86], [-5.8, 4.84, 23.43], [-7.45, -1.96, 22.24], [-9.02, 1.66, 22.38], [-3.72, 5.54, 22.18], [-6.43, 0.57, 22.29], [-7.42, 2.23, 21.49], [-3.06, 3.34, 21.62], [-1.62, -0.28, 21.96], [-5.85, -1.07, 21.46], [-7.59, 4.31, 21.54], [-2.42, 1.57, 22.09], [-4.09, -0.86, 22.15], [-5.16, 2.89, 21.67]], "largest_force_eV_per_A": 0.247}, "notes_on_the_results": {"warnings": ["BN's bare levels, and so the dipole, are those of its partly filled plane, and may be far from a real surface's. So may the line-up, where the crystals hardly bond.", "The pairs of endings don't all have the same shares of the elements at their interfaces. Between those that differ, the true order depends on the elements' chemical potentials, which the ranking leaves out.", "The comparison with measurements ranked the pairs of endings by their works of separation less the learned potential's costs of cutting their faces, and wasn't repeated with this ranking."], "why_null": "Values of bare_ionisation_energy_eV, bare_electron_affinity_eV, work_of_separation_J_per_m2, interface_dipole_eV and other_endings that aren't known to be sound are left out."}, "run_times": ["structure search with the learned potential PET-MAD and D3 (220 atoms): 1,263 s on 16 vCPUs (AMD EPYC).", "r²SCAN+rVV10 potentials and edges of a bulk crystal in our DFT code (2 atoms): 5 s on 16 vCPUs (AMD EPYC).", "HSE06 band edges of a bulk crystal in our DFT code (2 atoms): 6 s on 16 vCPUs (AMD EPYC).", "r²SCAN+rVV10 relaxation of a slab in our DFT code, 7 runs (60 to 220 atoms): 185 to 4,309 s each on 16 vCPUs (Intel Xeon).", "r²SCAN+rVV10 single point of a slab in our DFT code, 4 runs (60 to 220 atoms): 192 to 2,092 s each on 16 vCPUs (Intel Xeon).", "r²SCAN+rVV10 relaxation of a slab in our DFT code, 5 runs (160 to 220 atoms): 223 to 1,712 s each on 16 vCPUs (AMD EPYC, Intel Xeon).", "r²SCAN+rVV10 single point of a slab in our DFT code, 3 runs (160 to 220 atoms): 83 to 232 s each on 16 vCPUs (Intel Xeon).", "r²SCAN+rVV10 single points of two or three slabs that differ in their far faces, for the ranking, in our DFT code (32 to 36 atoms): 27 s on 16 vCPUs (Intel Xeon).", "HSE06 band edges of BN, at listed points and over the zone, in our DFT code (2 atoms): 7 s on 16 vCPUs (AMD EPYC)."]}